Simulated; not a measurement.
{"formula": "FrYSe2", "space_group": "R-3m", "property": "orbital make-up of the electronic states", "method": {"name": "r²SCAN+rVV10, with Löwdin's projections of the states", "program": "our DFT code", "known_error": "In our tests on 61 crystals, our DFT code and VASP agreed within 0.05 eV on a centre and 1 point on a share nine times in ten, but another choice of orbitals often changes a share by 10 to 60% of itself, and typically moves a centre by 0.1 eV, or by 0.3 for an early metal's d and 0.7 for a metal's p."}, "notes": ["Our DFT code projects the states on free atoms' orbitals, made orthogonal by Löwdin's method, and our own script averages over energy, so counts and shares are approximate.", "A shell's centre is the mean energy of the middle 80% of its filled states, over all its element's atoms, and its marks are the means around their 10% and 90% points. Its count includes its share of the bonds, so a formally empty shell has one too.", "Energies are from the valence-band top, and states are counted down to −17 eV. A shell may have gaps between its marks, so its centre is a mean and needn't be a level. Weight in a distant band can pull a mark far out, and the centre too.", "The shares of the highest filled and the lowest empty state are means over any states that are degenerate with them. Those within 0.3 eV can differ, since a flatter band nearby can outweigh that state.", "The rest of the states lies in shells that aren't named, such as most elements' outer s, or in no orbital, as between the atoms. Most metals' empty p shells aren't projected on, so their neighbours' counts and shares take in part of that weight.", "The d shell of Y is wide enough to take in part of the neighbours' states, so its weight in the filled states can be too high.", "These states are calculated without spin–orbit coupling, which would split Se 4p.", "The remaining notes are on the crystal's structure and ground state.", "Nearly all the compounds of Fr from which the hull is built are copies of like elements' compounds, so a missing competing phase is likelier than usual.", "The gap in r²SCAN+rVV10 is typically 20 to 30% too narrow, by our tests.", "With spin–orbit coupling a gap in r²SCAN+rVV10 is usually too narrow, so it needn't be nearer the real one than the gap without."], "values": {"filled_shells": {"Y 4d": {"electrons_per_atom": 1.7, "centre_eV": null, "lower_mark_eV": null, "upper_mark_eV": -1.0}, "Se 4p": {"electrons_per_atom": 4.9, "centre_eV": -1.45, "lower_mark_eV": -2.5, "upper_mark_eV": -0.5}}, "shares_within_0.3_eV_of_the_valence_band_top_percent": {"Se 4p": 94, "Y 4d": 2, "the rest": 4}, "shares_within_0.3_eV_of_the_conduction_band_bottom_percent": {"Y 4d": 62, "Se 4p": 5, "the rest": 32}, "shares_of_the_highest_filled_state_percent": {"Se 4p": 98, "the rest": 2}, "shares_of_the_lowest_empty_state_percent": {"Y 4d": 62, "Se 4p": 4, "the rest": 34}}, "structure": {"cell": {"a": 4.226, "c": 25.429}, "sites": [["Fr", "3a", 0, 0, 0], ["Y", "3b", 0, 0, 0.5], ["Se", "6c", 0, 0, 0.2276]], "relaxed_in": "r²SCAN+rVV10", "starting_structure": "a guess, made by putting other elements into another crystal's structure, with its cell estimated from like compounds, by learned potentials and a fit to DFT's volumes"}, "ground_state": {"method": "r²SCAN+rVV10", "program": "our DFT code", "energy_above_hull_meV_per_atom": 0, "magnetic_order": "none"}, "notes_on_the_results": {"notes": ["Part of Y 4d lies far down, among the s bands, which pull its lower mark down to −10.7 eV, and can pull its centre too, which comes out at −2.51 eV, so neither is given as a value."]}, "run_times": {"this_property": ["Our DFT code, r²SCAN+rVV10 single point with density of states (4 atoms, 7×7×7 k-mesh, 15×15×15 k-mesh for the density of states): 15 s on 16 vCPUs (Intel Xeon)."]}}